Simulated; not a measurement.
{"series": "Metals in amorphous silicon oxycarbide with 9% C and no H", "what_changes": "the metal", "about": "These values are gathered from the members' own records, and the series may have further members that aren't given here. A pair of members is compared in the methods that have both. The methods disagree on it if two put it in opposite orders, each by more than any stated margin, and it's otherwise too close to tell if one is within that margin. Signs are counted likewise. A percentage is null where the mean size is within the margin. Agreement between methods doesn't show that they're right.", "quantities": [{"quantity": "the energy of solution from its own crystal, at the stablest charge with the Fermi level at mid-gap, in eV", "methods_and_checks": ["Plane-wave PAW DFT, at Γ, as means over one to four periodic amorphous cells. The cells were quenched by a learned potential, or built by bond switching with an assumed chemistry and annealed by one, and then relaxed by DFT. r²SCAN found the structures. The other methods are single points at its lowest sites and its one or two highest tops, and may themselves prefer others. DD-PBE0 is PBE0 with 1/ε∞ of exact exchange. The guest is one added atom, and a charge is the whole cell's. No energy of solution was checked against a measurement. Mid-gap is at another absolute energy in each film. A missed site leaves an energy too high, most often for a metal that reacts with the film."], "members": [{"member": "Li", "note": "Its charge is +1. r²SCAN's cells give -1.71, -1.42 and -1.95.", "r²SCAN+rVV10": -1.76, "PBEsol": -1.74}, {"member": "Be", "note": "Its charge is 0. r²SCAN's cells give -0.58, -0.51 and -0.42. No lower charge than the stablest was tried.", "r²SCAN": -0.5, "r²SCAN+rVV10": -0.52, "PBEsol": -0.36}, {"member": "Na", "note": "Its charge is +1. r²SCAN's cells give -1.88, -1.56 and -1.83.", "r²SCAN": -1.76, "r²SCAN+rVV10": -1.87, "PBEsol": -1.67}, {"member": "Mg", "note": "Its charge is 0. r²SCAN's cells give -0.49, 0.11 and -1.18. No lower charge than the stablest was tried.", "r²SCAN": -0.52, "r²SCAN+rVV10": -0.59, "PBEsol": -0.3}, {"member": "Al", "note": "Its charge is +1. r²SCAN's cells give 0.64, 0.69 and -0.85. Some have doubts on their site or state.", "r²SCAN": 0.16, "r²SCAN+rVV10": 0.09, "PBEsol": 0.25}, {"member": "K", "note": "Its charge is +1. r²SCAN's cells give -2.37, -2.13 and -2.63.", "r²SCAN": -2.38, "r²SCAN+rVV10": -2.55, "PBEsol": -2.25}, {"member": "Ca", "note": "Its charge is +2. r²SCAN's cells give -2.20, -1.63 and -2.13.", "r²SCAN": -1.99, "r²SCAN+rVV10": -2.19, "PBEsol": -1.99}, {"member": "Sc", "note": "Its charge is +1. r²SCAN's cells give -1.23, -0.87 and -1.76.", "r²SCAN": -1.28, "r²SCAN+rVV10": -1.4, "PBEsol": -1.16}, {"member": "Ti", "note": "Its charge is 0 in r²SCAN and r²SCAN+rVV10; +1 in PBEsol. r²SCAN's cells give 0.74, -0.21 and 0.08. No lower charge than the stablest was tried. Some have doubts on their site or state.", "r²SCAN": 0.2, "r²SCAN+rVV10": 0.18, "PBEsol": 0.75}, {"member": "V", "note": "Its charge is 0. r²SCAN's cells give 1.30, 1.78 and 0.54. No lower charge than the stablest was tried.", "r²SCAN": 1.21, "r²SCAN+rVV10": 1.19, "PBEsol": 2.3}, {"member": "Cr", "note": "Its charge is 0. r²SCAN's cells give 1.38, 2.13 and 0.33. No lower charge than the stablest was tried.", "r²SCAN": 1.28, "r²SCAN+rVV10": 1.26, "PBEsol": 2.26}, {"member": "Mn", "note": "Its charge is 0. r²SCAN's cells give 1.05, 1.78 and 0.36. No lower charge than the stablest was tried.", "r²SCAN": 1.06, "r²SCAN+rVV10": 1.02, "PBEsol": 2.22}, {"member": "Fe", "note": "Its charge is 0. r²SCAN's cells give 2.07, 2.79 and 1.42.", "r²SCAN": 2.09, "r²SCAN+rVV10": 2.08, "PBEsol": 2.97}, {"member": "Co", "note": "Its charge is 0. r²SCAN's cells give 2.26, 2.86 and 1.67. Some have doubts on their site or state.", "r²SCAN": 2.26, "r²SCAN+rVV10": 2.26, "PBEsol": 3.05}, {"member": "Ni", "note": "Its charge is 0. r²SCAN's cells give 2.22, 2.32 and 1.50. Some have doubts on their site or state.", "r²SCAN": 2.01, "r²SCAN+rVV10": 2.0, "PBEsol": 2.05}, {"member": "Zn", "note": "Its charge is 0. r²SCAN's cells give 1.00, 1.37 and 0.58. No lower charge than the stablest was tried.", "r²SCAN": 0.98, "r²SCAN+rVV10": 0.95, "PBEsol": 1.17}, {"member": "Ga", "note": "Its charge is +1. r²SCAN's cells give 0.99, 1.12 and 0.88.", "r²SCAN": 1.0, "r²SCAN+rVV10": 0.89, "PBEsol": 0.88}, {"member": "Ge", "note": "No lower charge than the stablest was tried.", "r²SCAN": 1.52, "r²SCAN+rVV10": 1.42, "PBEsol": 1.5}, {"member": "Rb", "note": "Its charge is +1. r²SCAN's cells give -2.42, -2.29 and -2.73.", "r²SCAN": -2.48, "r²SCAN+rVV10": -2.68, "PBEsol": -2.32}, {"member": "Sr", "note": "Its charge is +2. r²SCAN's cells give -2.42, -2.03 and -2.82.", "r²SCAN": -2.42, "r²SCAN+rVV10": -2.67, "PBEsol": -2.35}, {"member": "Y", "note": "Its charge is +1. r²SCAN's cells give -1.60, -0.86 and -2.44.", "r²SCAN": -1.63, "r²SCAN+rVV10": -1.77, "PBEsol": -1.47}, {"member": "Zr", "note": "Its charge is 0. r²SCAN's cells give 0.55, 0.16 and -0.21. No lower charge than the stablest was tried. Some have doubts on their site or state.", "r²SCAN": 0.16, "r²SCAN+rVV10": 0.1, "PBEsol": 0.37}, {"member": "Nb", "note": "Its charge is +1 in r²SCAN and r²SCAN+rVV10; 0 in PBEsol. r²SCAN's cells give 2.82, 3.03 and 1.88. No lower charge than the stablest was tried. Some have doubts on their site or state.", "r²SCAN": 2.57, "r²SCAN+rVV10": 2.52, "PBEsol": 2.94}, {"member": "Mo", "note": "Its charge is 0. r²SCAN's cells give 3.57, 4.11 and 2.85. No lower charge than the stablest was tried.", "r²SCAN": 3.51, "r²SCAN+rVV10": 3.51, "PBEsol": 4.51}, {"member": "Ru", "note": "Its charge is 0. r²SCAN's cells give 2.83, 4.11 and 3.03.", "r²SCAN": 3.32, "r²SCAN+rVV10": 3.35, "PBEsol": 3.4}, {"member": "Rh", "note": "Its charge is 0. r²SCAN's cells give 2.76, 2.97 and 2.29. Some have doubts on their site or state.", "r²SCAN": 2.67, "r²SCAN+rVV10": 2.69, "PBEsol": 2.92}, {"member": "Pd", "r²SCAN+rVV10": 1.89, "PBEsol": 1.97}, {"member": "Ag", "note": "Its charge is +1. r²SCAN's cells give 1.62, 1.94 and 1.73.", "r²SCAN": 1.76, "PBEsol": 2.03}, {"member": "Cd", "note": "Its charge is 0. r²SCAN's cells give 0.94, 0.94 and 0.95. No lower charge than the stablest was tried.", "r²SCAN": 0.94, "r²SCAN+rVV10": 0.91, "PBEsol": 1.14}, {"member": "In", "note": "Its charge is +1. r²SCAN's cells give 0.53, 0.53 and 0.27.", "r²SCAN": 0.45, "r²SCAN+rVV10": 0.34, "PBEsol": 0.54}, {"member": "Sn", "note": "Its charge is 0. r²SCAN's cells give 0.99, 1.44 and 0.75. No lower charge than the stablest was tried.", "r²SCAN": 1.06, "r²SCAN+rVV10": 0.97, "PBEsol": 1.26}, {"member": "Sb", "note": "Its charge is 0. r²SCAN's cells give 1.53, 1.90 and 1.57.", "r²SCAN": 1.67, "r²SCAN+rVV10": 1.58, "PBEsol": 1.96}, {"member": "Ba", "note": "Its charge is +2. r²SCAN's cells give -2.89, -2.22 and -3.47.", "r²SCAN": -2.86, "r²SCAN+rVV10": -3.13, "PBEsol": -2.7}, {"member": "La", "r²SCAN": -2.11, "r²SCAN+rVV10": -2.26, "PBEsol": -1.8}, {"member": "Hf", "note": "Its charge is 0. r²SCAN's cells give 0.24, 0.16 and -0.83. No lower charge than the stablest was tried. Some have doubts on their site or state.", "r²SCAN": -0.14, "r²SCAN+rVV10": -0.19, "PBEsol": 0.1}, {"member": "Ta", "note": "Its charge is +1. r²SCAN's cells give 2.51, 2.93 and 1.19.", "r²SCAN": 2.21, "r²SCAN+rVV10": 2.21, "PBEsol": 2.27}, {"member": "W", "note": "Its charge is 0. r²SCAN's cells give 4.27, 5.13 and 4.09. No lower charge than the stablest was tried.", "r²SCAN": 4.49, "r²SCAN+rVV10": 4.54, "PBEsol": 4.62}, {"member": "Re", "note": "Its charge is 0. r²SCAN's cells give 4.35, 5.31 and 4.28. No lower charge than the stablest was tried. Some have doubts on their site or state.", "r²SCAN": 4.64, "r²SCAN+rVV10": 4.68, "PBEsol": 4.82}, {"member": "Os", "note": "Its charge is 0. r²SCAN's cells give 3.87, 4.99 and 3.89.", "r²SCAN": 4.25, "r²SCAN+rVV10": 4.3, "PBEsol": 4.28}, {"member": "Ir", "note": "Its charge is 0 in r²SCAN and r²SCAN+rVV10; +1 in PBEsol. r²SCAN's cells give 3.56, 4.18 and 2.92. Some have doubts on their site or state.", "r²SCAN": 3.55, "r²SCAN+rVV10": 3.6, "PBEsol": 3.75}, {"member": "Pt", "note": "Its charge is 0. r²SCAN's cells give 2.18, 2.36 and 1.93.", "r²SCAN": 2.16, "r²SCAN+rVV10": 2.18, "PBEsol": 2.21}, {"member": "Au", "note": "Its charge is −1. r²SCAN's cells give 1.84, 2.39 and 1.86. No lower charge than the stablest was tried.", "r²SCAN": 2.03, "r²SCAN+rVV10": 2.12}, {"member": "Tl", "note": "Its charge is +1. r²SCAN's cells give -0.01, 0.08 and -0.32.", "r²SCAN": -0.08, "r²SCAN+rVV10": -0.18, "PBEsol": 0.09}, {"member": "Pb", "note": "Its charge is 0. r²SCAN's cells give 1.02, 1.48 and 0.78. No lower charge than the stablest was tried.", "r²SCAN": 1.09, "r²SCAN+rVV10": 0.99}, {"member": "Bi", "note": "Its charge is 0. r²SCAN's cells give 1.66, 2.04 and 1.37.", "r²SCAN+rVV10": 1.58, "PBEsol": 1.95}]}, {"quantity": "the energy of solution from the free atom, at the stablest charge with the Fermi level at mid-gap, in eV", "methods_and_checks": ["Plane-wave PAW DFT, at Γ, as means over one to four periodic amorphous cells. The cells were quenched by a learned potential, or built by bond switching with an assumed chemistry and annealed by one, and then relaxed by DFT. r²SCAN found the structures. The other methods are single points at its lowest sites and its one or two highest tops, and may themselves prefer others. DD-PBE0 is PBE0 with 1/ε∞ of exact exchange. The guest is one added atom, and a charge is the whole cell's. No energy of solution was checked against a measurement. Mid-gap is at another absolute energy in each film. A missed site leaves an energy too high, most often for a metal that reacts with the film."], "members": [{"member": "Li", "note": "Its charge is +1. r²SCAN's cells give -3.28, -3.00 and -3.53.", "r²SCAN": -3.27, "r²SCAN+rVV10": -3.38, "PBEsol": -3.42, "HSE06": -3.36, "DD-PBE0": -3.47}, {"member": "Be", "note": "Its charge is 0. r²SCAN's cells give -4.38, -4.30 and -4.21. No lower charge than the stablest was tried.", "r²SCAN": -4.3, "r²SCAN+rVV10": -4.41, "PBEsol": -4.34, "HSE06": -4.15, "DD-PBE0": -4.12}, {"member": "Na", "note": "Its charge is +1. r²SCAN's cells give -2.95, -2.64 and -2.91.", "r²SCAN": -2.83, "r²SCAN+rVV10": -3.0, "PBEsol": -2.82, "HSE06": -2.8, "DD-PBE0": -2.94}, {"member": "Mg", "note": "Its charge is 0 in r²SCAN, r²SCAN+rVV10, PBEsol and HSE06; +2 in DD-PBE0. r²SCAN's cells give -2.20, -1.60 and -2.89. No lower charge than the stablest was tried.", "r²SCAN": -2.23, "PBEsol": -2.02, "HSE06": -1.87, "DD-PBE0": -2.0}, {"member": "Al", "note": "Its charge is +1. r²SCAN's cells give -2.95, -2.90 and -4.43. Some have doubts on their site or state.", "r²SCAN": -3.43, "r²SCAN+rVV10": -3.65, "PBEsol": -3.55, "HSE06": -3.38, "DD-PBE0": -3.52}, {"member": "K", "note": "Its charge is +1. r²SCAN's cells give -3.21, -2.97 and -3.48.", "r²SCAN": -3.22, "r²SCAN+rVV10": -3.47, "PBEsol": -3.17, "HSE06": -3.17, "DD-PBE0": -3.31}, {"member": "Ca", "note": "Its charge is +2. r²SCAN's cells give -4.30, -3.73 and -4.24.", "r²SCAN": -4.09, "r²SCAN+rVV10": -4.43, "PBEsol": -4.09, "HSE06": -3.89, "DD-PBE0": -4.15}, {"member": "Sc", "note": "Its charge is +1. r²SCAN's cells give -5.24, -4.88 and -5.77.", "r²SCAN": -5.29, "r²SCAN+rVV10": -5.59, "PBEsol": -5.69, "HSE06": -4.98, "DD-PBE0": -4.93}, {"member": "Ti", "note": "Its charge is 0 in r²SCAN and r²SCAN+rVV10; +1 in PBEsol, HSE06 and DD-PBE0. r²SCAN's cells give -3.91, -4.86 and -4.57. No lower charge than the stablest was tried. Some have doubts on their site or state.", "r²SCAN": -4.44, "r²SCAN+rVV10": -4.69, "PBEsol": -5.08, "HSE06": -4.16, "DD-PBE0": -3.98}, {"member": "V", "note": "Its charge is 0. r²SCAN's cells give -3.35, -2.87 and -4.11. No lower charge than the stablest was tried.", "r²SCAN": -3.44, "r²SCAN+rVV10": -3.73, "PBEsol": -3.68, "HSE06": -3.13, "DD-PBE0": -3.13}, {"member": "Cr", "note": "Its charge is 0. r²SCAN's cells give -2.11, -1.36 and -3.16. No lower charge than the stablest was tried.", "r²SCAN": -2.21, "r²SCAN+rVV10": -2.49, "PBEsol": -2.49, "HSE06": -1.9, "DD-PBE0": -1.89}, {"member": "Mn", "note": "Its charge is 0. r²SCAN's cells give -2.17, -1.45 and -2.86. No lower charge than the stablest was tried.", "r²SCAN": -2.16, "r²SCAN+rVV10": -2.43, "PBEsol": -2.34, "DD-PBE0": -1.66}, {"member": "Fe", "note": "Its charge is 0. r²SCAN's cells give -2.55, -1.83 and -3.21.", "r²SCAN": -2.53, "r²SCAN+rVV10": -2.8, "PBEsol": -2.68, "HSE06": -2.02, "DD-PBE0": -1.93}, {"member": "Co", "note": "Its charge is 0 in r²SCAN, r²SCAN+rVV10 and PBEsol; +1 in HSE06 and DD-PBE0. r²SCAN's cells give -2.36, -1.77 and -2.96. Some have doubts on their site or state.", "r²SCAN": -2.36, "r²SCAN+rVV10": -2.63, "PBEsol": -2.77, "HSE06": -1.76, "DD-PBE0": -1.63}, {"member": "Ni", "note": "Its charge is 0 in r²SCAN, r²SCAN+rVV10 and PBEsol; +1 in HSE06 and DD-PBE0. r²SCAN's cells give -2.37, -2.27 and -3.09. Some have doubts on their site or state.", "r²SCAN": -2.58, "r²SCAN+rVV10": -2.85, "PBEsol": -3.41, "HSE06": -1.94, "DD-PBE0": -1.84}, {"member": "Zn", "note": "Its charge is 0. r²SCAN's cells give -0.47, -0.11 and -0.89. No lower charge than the stablest was tried.", "r²SCAN": -0.49, "r²SCAN+rVV10": -0.74, "PBEsol": -0.41, "HSE06": -0.23, "DD-PBE0": -0.32}, {"member": "Ga", "note": "Its charge is +1. r²SCAN's cells give -1.84, -1.72 and -1.96.", "r²SCAN": -1.84, "r²SCAN+rVV10": -2.14, "PBEsol": -2.18, "HSE06": -1.89, "DD-PBE0": -1.95}, {"member": "Ge", "note": "Its charge is 0. r²SCAN's cells give -2.47, -2.09 and -2.53. No lower charge than the stablest was tried.", "r²SCAN": -2.36, "r²SCAN+rVV10": -2.64, "PBEsol": -2.65, "HSE06": -2.18, "DD-PBE0": -2.13}, {"member": "Rb", "note": "Its charge is +1. r²SCAN's cells give -3.16, -3.03 and -3.47.", "r²SCAN": -3.22, "r²SCAN+rVV10": -3.51, "PBEsol": -3.15, "HSE06": -3.16, "DD-PBE0": -3.31}, {"member": "Sr", "note": "Its charge is +2. r²SCAN's cells give -4.25, -3.86 and -4.65.", "r²SCAN": -4.25, "r²SCAN+rVV10": -4.64, "PBEsol": -4.16, "HSE06": -4.06, "DD-PBE0": -4.36}, {"member": "Y", "note": "Its charge is +1. r²SCAN's cells give -5.71, -4.97 and -6.55.", "r²SCAN": -5.74, "r²SCAN+rVV10": -6.11, "PBEsol": -6.08, "HSE06": -5.66, "DD-PBE0": -5.77}, {"member": "Zr", "note": "Its charge is 0 in r²SCAN, r²SCAN+rVV10, PBEsol and HSE06; +1 in DD-PBE0. r²SCAN's cells give -5.12, -5.51 and -5.88. No lower charge than the stablest was tried. Some have doubts on their site or state.", "r²SCAN": -5.5, "r²SCAN+rVV10": -5.86, "PBEsol": -6.41, "HSE06": -5.43, "DD-PBE0": -5.38}, {"member": "Nb", "note": "Its charge is +1 in r²SCAN, r²SCAN+rVV10, HSE06 and DD-PBE0; 0 in PBEsol. r²SCAN's cells give -3.60, -3.39 and -4.54. No lower charge than the stablest was tried. Some have doubts on their site or state.", "r²SCAN": -3.85, "r²SCAN+rVV10": -4.24, "PBEsol": -4.76, "HSE06": -3.78, "DD-PBE0": -3.7}, {"member": "Mo", "note": "Its charge is 0. r²SCAN's cells give -2.05, -1.51 and -2.76. No lower charge than the stablest was tried.", "r²SCAN": -2.1, "r²SCAN+rVV10": -2.48, "PBEsol": -2.61, "HSE06": -1.87, "DD-PBE0": -1.8}, {"member": "Ru", "note": "Its charge is 0. r²SCAN's cells give -3.45, -2.16 and -3.25.", "r²SCAN": -2.95, "r²SCAN+rVV10": -3.32, "PBEsol": -4.37, "HSE06": -2.3, "DD-PBE0": -1.73}, {"member": "Rh", "note": "Its charge is 0. r²SCAN's cells give -2.65, -2.44 and -3.11. Some have doubts on their site or state.", "r²SCAN": -2.73, "r²SCAN+rVV10": -3.1, "PBEsol": -3.75, "HSE06": -2.01, "DD-PBE0": -1.6}, {"member": "Pd", "note": "Its charge is 0. r²SCAN's cells give -2.12, -2.05 and -2.40.", "r²SCAN": -2.19, "r²SCAN+rVV10": -2.56, "PBEsol": -2.47, "HSE06": -1.28, "DD-PBE0": -1.06}, {"member": "Ag", "note": "Its charge is +1. r²SCAN's cells give -1.26, -0.93 and -1.14.", "r²SCAN": -1.11, "r²SCAN+rVV10": -1.48, "PBEsol": -1.05, "HSE06": -0.81, "DD-PBE0": -1.03}, {"member": "Cd", "note": "Its charge is 0. r²SCAN's cells give -0.13, -0.13 and -0.12. No lower charge than the stablest was tried.", "r²SCAN": -0.13, "r²SCAN+rVV10": -0.42, "PBEsol": -0.06, "HSE06": 0.06, "DD-PBE0": 0.07}, {"member": "In", "note": "Its charge is +1. r²SCAN's cells give -1.86, -1.86 and -2.13.", "r²SCAN": -1.95, "r²SCAN+rVV10": -2.3, "PBEsol": -2.18, "HSE06": -1.95, "DD-PBE0": -2.01}, {"member": "Sn", "note": "No lower charge than the stablest was tried.", "r²SCAN": -2.07, "r²SCAN+rVV10": -2.41, "PBEsol": -2.31, "HSE06": -1.85, "DD-PBE0": -1.83}, {"member": "Sb", "note": "Its charge is 0. r²SCAN's cells give -1.01, -0.64 and -0.97.", "r²SCAN": -0.87, "r²SCAN+rVV10": -1.21, "PBEsol": -1.14, "HSE06": -0.73, "DD-PBE0": -0.75}, {"member": "Ba", "note": "Its charge is +2. r²SCAN's cells give -4.90, -4.23 and -5.48.", "r²SCAN": -4.87, "r²SCAN+rVV10": -5.32, "PBEsol": -4.82, "HSE06": -4.69, "DD-PBE0": -4.99}, {"member": "La", "note": "Its charge is +1. r²SCAN's cells give -6.15, -5.28 and -6.69.", "r²SCAN": -6.04, "r²SCAN+rVV10": -6.48, "PBEsol": -6.55, "HSE06": -6.01, "DD-PBE0": -6.08}, {"member": "Hf", "note": "Its charge is 0. r²SCAN's cells give -6.12, -6.20 and -7.19. No lower charge than the stablest was tried. Some have doubts on their site or state.", "r²SCAN": -6.51, "r²SCAN+rVV10": -6.88, "PBEsol": -6.96, "HSE06": -6.1, "DD-PBE0": -6.02}, {"member": "Ta", "note": "Its charge is +1. r²SCAN's cells give -5.41, -4.99 and -6.72.", "r²SCAN": -5.71, "r²SCAN+rVV10": -6.09, "PBEsol": -6.66, "HSE06": -5.5, "DD-PBE0": -5.27}, {"member": "W", "note": "Its charge is 0. r²SCAN's cells give -3.66, -2.80 and -3.84. No lower charge than the stablest was tried.", "r²SCAN": -3.43, "r²SCAN+rVV10": -3.82, "PBEsol": -4.53, "HSE06": -3.11, "DD-PBE0": -2.75}, {"member": "Re", "note": "Its charge is 0. r²SCAN's cells give -3.16, -2.19 and -3.22. No lower charge than the stablest was tried. Some have doubts on their site or state.", "r²SCAN": -2.86, "r²SCAN+rVV10": -3.28, "PBEsol": -3.96, "HSE06": -2.25, "DD-PBE0": -1.8}, {"member": "Os", "note": "Its charge is 0. r²SCAN's cells give -4.22, -3.10 and -4.20.", "r²SCAN": -3.84, "r²SCAN+rVV10": -4.26, "PBEsol": -5.18, "HSE06": -3.25, "DD-PBE0": -2.78}, {"member": "Ir", "note": "Its charge is 0 in r²SCAN, r²SCAN+rVV10, HSE06 and DD-PBE0; +1 in PBEsol. r²SCAN's cells give -3.54, -2.92 and -4.19. Some have doubts on their site or state.", "r²SCAN": -3.55, "r²SCAN+rVV10": -3.97, "PBEsol": -4.62, "HSE06": -3.0, "DD-PBE0": -2.75}, {"member": "Pt", "note": "Its charge is 0. r²SCAN's cells give -3.49, -3.31 and -3.73.", "r²SCAN": -3.51, "r²SCAN+rVV10": -3.93, "PBEsol": -4.21, "HSE06": -2.76, "DD-PBE0": -2.5}, {"member": "Au", "note": "Its charge is −1. r²SCAN's cells give -1.59, -1.03 and -1.56. No lower charge than the stablest was tried.", "r²SCAN": -1.4, "r²SCAN+rVV10": -1.7, "PBEsol": -1.33, "HSE06": -0.57, "DD-PBE0": -0.3}, {"member": "Tl", "note": "Its charge is +1. r²SCAN's cells give -2.09, -2.01 and -2.40.", "r²SCAN": -2.16, "r²SCAN+rVV10": -2.53, "PBEsol": -2.3, "HSE06": -2.11, "DD-PBE0": -2.19}, {"member": "Pb", "note": "Its charge is 0. r²SCAN's cells give -1.80, -1.33 and -2.03. No lower charge than the stablest was tried.", "r²SCAN": -1.72, "r²SCAN+rVV10": -2.11, "PBEsol": -1.99, "HSE06": -1.47, "DD-PBE0": -1.38}, {"member": "Bi", "note": "Its charge is 0. r²SCAN's cells give -0.62, -0.24 and -0.91.", "r²SCAN": -0.59, "r²SCAN+rVV10": -0.96, "PBEsol": -0.95, "HSE06": -0.46, "DD-PBE0": -0.4}]}]}